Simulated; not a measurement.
{"formula": "Fr2Pb3O6", "space_group": "C2/m", "property": "effective masses", "method": {"name": "r²SCAN without spin–orbit coupling or phonons, as the bare bands' conductivity masses, averaged over each edge's carriers at 300 K", "program": "The DFT code and BoltzTraP2 26.3.1"}, "notes": ["A carrier's mass is the harmonic mean over directions.", "The distance to the next band is the least at one k-point, among the states within 0.1 eV of the edge.", "Coordinates of k are in the reciprocal axes of the conventional cell.", "The remaining notes are on the crystal's structure and ground state.", "Nearly all the compounds of Fr from which the hull is built are copies of like elements' compounds, so a missing competing phase is likelier than usual.", "The gap in r²SCAN is typically 20 to 30% too narrow, by our tests."], "caution": "Some of these results are doubtful; see the notes after them.", "structure": {"cell": {"a": 6.074, "b": 10.626, "c": 7.355, "beta": 104.15}, "sites": [["Fr", "4g", 0, 0.1645, 0], ["Pb", "2c", 0, 0, 0.5], ["Pb", "4h", 0, 0.3351, 0.5], ["O", "4i", 0.3218, 0, 0.337], ["O", "8j", 0.23, 0.1871, 0.6614]], "relaxed_in": "r²SCAN", "starting_structure": "a guess, made by putting other elements into another crystal's structure, with its cell estimated from like compounds, by learned potentials and a fit to DFT's volumes"}, "values": {"electron_mass_mₑ": 2.5, "electron_masses_by_direction_mₑ": {"at 11° from c": 1.9, "across that direction": 3.0}, "electron_density_of_states_mass_mₑ": 4.0, "effective_density_of_conduction_states_at_300_K_per_cm3": 2e+20, "conduction_bottom_at": "near k = (0, 0.29, 0)", "distance_to_the_next_conduction_band_eV": 1.34, "hole_mass_mₑ": 6.0, "hole_masses_by_direction_mₑ": {"at 20° from [101]": 2.9, "at 8° from [10−1]": 13, "along b": 14}, "hole_density_of_states_mass_mₑ": 12, "effective_density_of_valence_states_at_300_K_per_cm3": 1.1e+21, "valence_top_at": "zone-boundary point k = (0.5, 0.5, 0)", "distance_to_the_next_valence_band_eV": 1.07}, "ground_state": {"method": "r²SCAN", "program": "dft", "energy_above_hull_meV_per_atom": 79, "magnetic_order": "none"}, "notes_on_the_results": {"notes": ["HSE06 puts the conduction bottom at Γ, so the electrons' masses may differ from these."], "on_the_method": {"known_error": "We have no test on bands as narrow as its holes', whose masses depend strongly on the functional, and whose real carriers often hop as small polarons, while in our tests the electrons' masses of 12 semiconductors were 8% off HSE06's."}}, "run_times": {"this_property": ["r²SCAN single point with band energies, 2 runs (11 atoms, 45 k-points): 11 s (bands at 2 k-points) and 28 s (bands at 72 k-points) on 4 vCPUs (Intel Xeon).", "r²SCAN single point with band energies, 4 runs (11 atoms, 45 k-points): from 20 s to 36 s (both of those: bands at 320 k-points) on 16 vCPUs (Intel Xeon), summing to 1.9 min.", "BoltzTraP2, band interpolation and Boltzmann transport (11 atoms, 2 bands, 590 irreducible k-points): 5 s on 4 vCPUs (Intel Xeon).", "Together these used 33 vCPU-minutes."]}}